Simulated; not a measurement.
{"material": "P2₁/c LaTaO₄(001) on Pbca ZnAs(010)", "family": "junctions of semiconductors and insulators", "design": {"substrate": "ZnAs", "film": "LaTaO4", "fit": 1}, "method": "One abrupt interface between two stoichiometric slabs in vacuum, at 0 K, with the film strained to the substrate. Indices are on the axes of each space group's standard setting. Each crystal was relaxed beforehand in r²SCAN+rVV10 in VASP. The learned potential PET-MAD ranked its faces and endings, and with D3 chose the arrangement, and but for magnetic metals and some other magnets set the film's thinning and inner displacements and each slab's far face, which DFT holds as they are. r²SCAN+rVV10 in our DFT code (PAW, 480 eV, dipole correction) relaxed up to 6 Å on each side of the interface, and the same atoms of each slab alone, for up to three pairs of endings. The values are those of the pair with the highest work of separation less the cost of its two cuts, which is the potential's less what the bare slabs gain in DFT. Band edges are those of the unstrained bulk crystals in HSE06, plus any spin–orbit shift, lined up by the atoms' potentials in each slab's middle, and followed to the interface along any field there. The spin–orbit shifts of ZnAs and LaTaO₄ are from r²SCAN in VASP.", "check_against_measurements": {"summary": "The valence offsets were compared with published measurements on 103 pairs, whatever face was measured, and the conduction offsets on 40, many of them derived from measured gaps. They were 0.91 and 0.93 eV off (root mean square). Half of the valence offsets were within 0.38 eV, but 19 missed by over 1 eV, and the worst by 3.9 eV. Sorted afterwards, those with a face that is said to be made neutral by a partly filled plane, or with a warning of a field, did no better than predicting no change, and those with a gap of over 6 eV were about 1.2 eV off. The work and the dipole are unchecked. About a fifth of the library was added after this comparison: most of its magnets, ordered alloys and semimetals, every crystal of over 24 atoms, and those with Pr, Nd or a noble gas.", "properties": {"valence offset": {"bar": "missed, with a mean error in a change of 0.92 eV, against a bar of 0.35 and 1.76 for predicting no change", "least_change_taken_as_resolved": "0.95 eV"}, "conduction offset": {"bar": "missed, with a mean error in a change of 0.70 eV, against a bar of 0.35 and 1.42 for predicting no change", "least_change_taken_as_resolved": "0.95 eV"}}}, "warnings": ["Nothing tests how far the two crystals would react in time, or whether this interface could be grown. Other faces, endings or oxygen contents can give very different values."], "caution": "Some of these results are doubtful; see the notes after them.", "substrate": {"formula": "ZnAs", "space_group": "Pbca", "lattice_lengths_A": [5.661, 7.215, 7.531], "face": "(010)", "cells_in_the_ending": 1, "outer_planes_before_relaxing": "Zn₂, As₂ at 0.3 Å, As₂ at 1.4 Å, Zn₂ at 1.7 Å", "on_the_relaxed_bare_face": "each element's outermost atom lies at a depth of 0.0 Å for As and 0.7 Å for Zn", "hse06_gap_eV": 0.91, "r2scan_rvv10_gap_without_spin_orbit_coupling_eV": 0.78, "spin_orbit_coupling_included": true, "bare_ionisation_energy_eV": 4.87, "bare_electron_affinity_eV": 3.96}, "film": {"formula": "LaTaO4", "space_group": "P2_1/c", "lattice_lengths_A": [7.617, 5.561, 7.799], "face": "(001)", "cells_in_the_ending": 1, "outer_planes_before_relaxing": "O, La at 0.3 Å, O₂ at 0.8 Å, TaO at 1.2 Å", "on_the_relaxed_bare_face": "each element's outermost atom lies at a depth of 0.0 Å for O, 0.4 Å for La and 1.3 Å for Ta", "note": "The lattice lengths are the unstrained crystal's, and the bare levels the strained film's.", "hse06_gap_eV": 4.98, "r2scan_rvv10_gap_without_spin_orbit_coupling_eV": 3.98, "spin_orbit_coupling_included": true, "bare_ionisation_energy_eV": 6.99, "bare_electron_affinity_eV": 2.01}, "fit": "1 cell of LaTaO₄(001) on 1 of ZnAs(010), with [010] along [100], in 42.6 Å² and 116 atoms; the film is strained by +1.8% and −1.1% in the plane and +0.0% along its normal", "values": {"valence_offset_eV": -3.0, "conduction_offset_eV": 1.07, "work_of_separation_J_per_m2": 0.85, "shortest_distance_across_A": 1.91, "interface_dipole_eV": -0.89, "alignment": "straddling (type I), with the lower conduction edge in ZnAs and the higher valence edge in ZnAs"}, "standard_errors": {"valence_offset_eV": 0.05, "conduction_offset_eV": 0.05, "interface_dipole_eV": 0.05}, "definitions": {"valence_offset_eV": "The film's valence edge less the substrate's.", "conduction_offset_eV": "The film's conduction edge less the substrate's.", "work_of_separation_J_per_m2": "The energy to part the interface into two relaxed slabs, with the film still strained.", "shortest_distance_across_A": "The shortest distance between an atom of the substrate and one of the film.", "interface_dipole_eV": "How far joining raises the film's levels against the substrate's, from where a common vacuum level puts them.", "standard_errors": "Rough allowances for tied endings, a field in a slab, charge in r²SCAN's bands or a semimetal's gap on the k-mesh. They aren't statistical, and leave out the method's own error."}, "search": ["the learned potential PET-MAD, with D3's dispersion, relaxed 32 placings, and has a work of separation of 0.84 J/m² for this one", "ZnAs ends, before relaxing and in one cell of its face, in Zn₂, As₂ at 0.3 Å, As₂ at 1.4 Å, Zn₂ at 1.7 Å", "LaTaO₄ ends, before relaxing and in one cell of its face, in O, La at 0.3 Å, O₂ at 0.8 Å, TaO at 1.2 Å"], "other_endings": [], "bonding": "shortest distance across 1.91 Å (O–Zn, the film's atom first); contacts within 1.17 times their covalent radii and 0.7 Å of both atoms' shortest: O–Zn 2.3 per nm² at 1.91 Å, Ta–As 2.3 per nm² at 2.99 Å, La–Zn 2.3 per nm² at 3.38 Å, La–As 2.3 per nm² at 3.81 Å", "structure": {"cell_A": [[5.661, 0.0, 0.0], [0.0, 7.531, 0.0], [0.0, 0.0, 57.6]], "symbols": "Zn Zn As As As As Zn Zn Zn Zn As As As As Zn Zn Zn Zn As As As As Zn Zn Zn Zn As As As As Zn Zn Zn Zn As As As As Zn Zn Zn Zn As As As As Zn Zn Zn Zn As As As As Zn Zn O La O O Ta O O Ta O O La O O La O O Ta O O Ta O O La O O La O O Ta O O Ta O O La O O La O O Ta O O Ta O O La O O La O O Ta O O Ta O O La O", "substrate_atoms": 56, "positions_from_the_learned_potential_A": [[0.41, 6.59, 7.96], [3.24, 4.71, 7.97], [2.03, 0.74, 7.28], [4.86, 3.02, 7.28], [3.62, 6.97, 8.62], [0.79, 4.32, 8.62], [5.6, 1.32, 8.91], [2.77, 2.43, 8.91], [2.65, 6.54, 10.85], [5.48, 4.75, 10.84], [0.79, 0.77, 11.15], [3.62, 3.0, 11.15], [4.88, 6.77, 12.2], [2.05, 4.53, 12.2], [3.05, 1.0, 12.5], [0.22, 2.76, 12.5], [0.22, 6.53, 14.43], [3.05, 4.77, 14.43], [2.05, 0.76, 14.74], [4.88, 3.0, 14.74], [3.61, 6.77, 15.8], [0.78, 4.53, 15.8], [5.44, 1.0, 16.11], [2.61, 2.76, 16.11], [2.61, 6.53, 18.04], [5.44, 4.77, 18.04], [0.78, 0.76, 18.34], [3.61, 3.0, 18.34], [4.88, 6.77, 19.41], [2.05, 4.53, 19.41], [3.05, 1.0, 19.71], [0.22, 2.76, 19.71], [0.22, 6.53, 21.65], [3.05, 4.77, 21.65], [2.05, 0.76, 21.95], [4.88, 3.0, 21.95], [3.61, 6.77, 23.02], [0.78, 4.53, 23.02], [5.44, 1.0, 23.32], [2.61, 2.76, 23.32], [2.61, 6.53, 25.26], [5.44, 4.77, 25.26], [0.78, 0.76, 25.56], [3.61, 3.0, 25.56], [4.87, 6.77, 26.61], [2.04, 4.53, 26.62], [3.02, 1.0, 26.88], [0.19, 2.79, 26.91], [5.5, 5.96, 28.88], [2.86, 4.9, 28.9], [2.01, 0.68, 29.05], [4.87, 3.19, 29.18], [3.51, 6.8, 30.36], [0.91, 4.41, 30.47], [5.18, 0.81, 29.32], [2.68, 2.63, 30.34], [5.6, 0.83, 50.32], [3.46, 1.95, 49.95], [2.03, 4.22, 49.79], [4.54, 3.92, 49.49], [3.29, 5.38, 49.05], [2.41, 7.06, 49.41], [5.12, 6.2, 48.54], [0.5, 0.3, 48.64], [1.83, 1.8, 48.28], [4.75, 1.5, 48.01], [0.54, 3.75, 47.81], [2.68, 5.12, 47.32], [0.9, 7.45, 46.54], [3.13, 1.07, 46.23], [4.65, 3.57, 45.96], [1.99, 3.1, 45.67], [3.2, 4.66, 45.38], [4.2, 6.33, 45.35], [1.42, 5.41, 44.76], [0.37, 7.06, 44.66], [4.81, 1.1, 44.45], [1.82, 0.69, 44.2], [0.34, 3.08, 43.89], [3.77, 4.29, 43.56], [5.64, 6.67, 42.76], [3.41, 0.37, 42.42], [1.93, 2.75, 42.12], [4.6, 2.34, 41.86], [3.38, 3.91, 41.63], [2.33, 5.56, 41.56], [5.17, 4.65, 40.94], [0.55, 6.29, 40.83], [1.78, 0.34, 40.63], [4.77, 7.46, 40.38], [0.58, 2.31, 40.07], [2.82, 3.53, 39.73], [0.94, 5.91, 38.94], [3.17, 7.13, 38.6], [4.65, 1.99, 38.29], [1.98, 1.58, 38.04], [3.21, 3.15, 37.81], [4.25, 4.8, 37.74], [1.4, 3.89, 37.15], [0.37, 5.54, 37.06], [4.81, 7.11, 36.81], [1.8, 6.68, 36.55], [0.32, 1.58, 36.24], [3.74, 2.76, 35.94], [5.57, 5.07, 35.16], [3.38, 6.42, 34.71], [1.93, 1.19, 34.47], [4.63, 0.86, 34.23], [3.34, 2.43, 33.93], [2.29, 4.04, 34.01], [5.15, 3.13, 33.2], [0.47, 4.82, 33.33], [1.69, 6.34, 33.08], [4.82, 6.02, 32.8], [0.57, 0.69, 32.52], [2.73, 2.01, 32.15]], "relaxed_positions_A": [[0.41, 6.59, 7.96], [3.24, 4.71, 7.97], [2.03, 0.74, 7.28], [4.86, 3.02, 7.28], [3.62, 6.97, 8.62], [0.79, 4.32, 8.62], [5.6, 1.32, 8.91], [2.77, 2.43, 8.91], [2.65, 6.54, 10.85], [5.48, 4.75, 10.84], [0.79, 0.77, 11.15], [3.62, 3.0, 11.15], [4.88, 6.77, 12.2], [2.05, 4.53, 12.2], [3.05, 1.0, 12.5], [0.22, 2.76, 12.5], [0.22, 6.53, 14.43], [3.05, 4.77, 14.43], [2.05, 0.76, 14.74], [4.88, 3.0, 14.74], [3.61, 6.77, 15.8], [0.78, 4.53, 15.8], [5.44, 1.0, 16.11], [2.61, 2.76, 16.11], [2.61, 6.53, 18.04], [5.44, 4.77, 18.04], [0.78, 0.76, 18.34], [3.61, 3.0, 18.34], [4.88, 6.77, 19.41], [2.05, 4.53, 19.41], [3.05, 1.0, 19.71], [0.22, 2.76, 19.71], [0.22, 6.53, 21.65], [3.05, 4.77, 21.65], [2.05, 0.76, 21.95], [4.88, 3.0, 21.95], [3.61, 6.77, 23.02], [0.78, 4.53, 23.02], [5.44, 1.0, 23.32], [2.61, 2.76, 23.32], [2.61, 6.53, 25.26], [5.44, 4.77, 25.26], [0.78, 0.76, 25.56], [3.61, 3.0, 25.56], [4.87, 6.77, 26.6], [2.05, 4.53, 26.63], [3.02, 1.0, 26.89], [0.2, 2.79, 26.93], [5.5, 5.94, 28.88], [2.88, 4.87, 28.94], [2.05, 0.7, 29.08], [4.88, 3.16, 29.22], [3.55, 6.81, 30.39], [0.92, 4.43, 30.49], [5.24, 0.79, 29.37], [2.69, 2.64, 30.42], [5.59, 0.83, 50.39], [3.44, 1.95, 50.02], [2.02, 4.22, 49.85], [4.53, 3.92, 49.55], [3.28, 5.38, 49.12], [2.4, 7.06, 49.48], [5.11, 6.2, 48.6], [0.49, 0.3, 48.71], [1.82, 1.8, 48.34], [4.74, 1.51, 48.08], [0.53, 3.76, 47.88], [2.66, 5.12, 47.39], [0.88, 7.45, 46.61], [3.11, 1.07, 46.3], [4.64, 3.57, 46.03], [1.98, 3.1, 45.74], [3.19, 4.66, 45.45], [4.18, 6.33, 45.42], [1.4, 5.41, 44.83], [0.36, 7.06, 44.72], [4.79, 1.1, 44.51], [1.8, 0.69, 44.27], [0.32, 3.08, 43.96], [3.75, 4.29, 43.62], [5.63, 6.67, 42.83], [3.4, 0.37, 42.49], [1.92, 2.75, 42.18], [4.59, 2.34, 41.93], [3.36, 3.91, 41.7], [2.32, 5.56, 41.63], [5.15, 4.65, 41.0], [0.54, 6.29, 40.9], [1.76, 0.34, 40.69], [4.75, 7.46, 40.44], [0.57, 2.31, 40.13], [2.8, 3.53, 39.8], [0.92, 5.91, 39.0], [3.16, 7.13, 38.67], [4.64, 1.99, 38.36], [1.97, 1.58, 38.11], [3.19, 3.15, 37.88], [4.23, 4.8, 37.8], [1.38, 3.88, 37.21], [0.36, 5.54, 37.14], [4.8, 7.11, 36.87], [1.79, 6.68, 36.6], [0.32, 1.57, 36.32], [3.74, 2.78, 35.99], [5.55, 5.06, 35.22], [3.38, 6.43, 34.78], [1.94, 1.19, 34.54], [4.64, 0.86, 34.3], [3.35, 2.43, 34.0], [2.29, 4.05, 34.06], [5.16, 3.13, 33.24], [0.47, 4.83, 33.42], [1.69, 6.33, 33.12], [4.83, 6.02, 32.85], [0.57, 0.7, 32.6], [2.75, 2.0, 32.22]], "largest_force_eV_per_A": 0.032}, "notes_on_the_results": {"warnings": ["The slab of LaTaO₄ carries a field, by which its levels are put 0.34 eV lower at the interface than in its middle. The values are less sure for that.", "The joined cell has rearranged, moving an atom of Zn in ZnAs by 1.2 Å, and another search could end elsewhere.", "The comparison with measurements had no search of the whole zone, and took every spin–orbit shift from r²SCAN, so it doesn't test how the edges of ZnAs are found here."]}, "run_times": ["structure search with the learned potential PET-MAD and D3 (116 atoms): 261 s on 16 vCPUs (AMD EPYC).", "r²SCAN+rVV10 potentials and edges of a bulk crystal in our DFT code, 2 runs (16 to 24 atoms): 7 to 8 s each on 16 vCPUs (AMD EPYC).", "HSE06 band edges of a bulk crystal in our DFT code (16 atoms): 13 s on 16 vCPUs (AMD EPYC).", "HSE06 band edges of a bulk crystal in our DFT code (24 atoms): 14 s on 60 vCPUs (AMD EPYC).", "r²SCAN+rVV10 relaxation of a slab in our DFT code, 3 runs (56 to 116 atoms): 55 to 825 s each on 16 vCPUs (AMD EPYC, Intel Xeon).", "r²SCAN+rVV10 single point of a slab in our DFT code, 3 runs (56 to 116 atoms): 43 to 249 s each on 16 vCPUs (AMD EPYC, Intel Xeon).", "HSE06 band edges of ZnAs, at listed points and over the zone, in our DFT code (16 atoms): 15 s on 16 vCPUs (AMD EPYC).", "HSE06 band edges of LaTaO₄, at listed points and over the zone, in our DFT code (24 atoms): 39 s on 16 vCPUs (Intel Xeon)."]}